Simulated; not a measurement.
{"material": "P6₃/mmc C(0001) on P6₃/m Ba₄Ta₂O₉(0001)", "family": "metals on semiconductors and insulators", "design": {"substrate": "Ba4Ta2O9", "film": "C P6_3/mmc", "fit": 1}, "method": "One abrupt interface between two stoichiometric slabs in vacuum, at 0 K, with the film strained to the substrate. Indices are on the axes of each space group's standard setting. Each crystal was relaxed beforehand in r²SCAN+rVV10 in VASP. The learned potential PET-MAD ranked its faces and endings, and with D3 chose the arrangement, and but for magnetic metals and some other magnets set the film's thinning and inner displacements and each slab's far face, which DFT holds as they are. r²SCAN+rVV10 in our DFT code (PAW, 480 eV, dipole correction) relaxed up to 6 Å on each side of the interface, and the same atoms of each slab alone, for up to three pairs of endings. The values are those of the pair with the highest work of separation less the cost of its two cuts, which is the potential's less what the bare slabs gain in DFT. Band edges are those of the unstrained bulk crystals in HSE06, plus any spin–orbit shift from r²SCAN in VASP, lined up by the atoms' potentials in each slab's middle, and followed to the interface along any field there.", "check_against_measurements": {"summary": "The barriers were compared with published measurements on 249 pairs, whatever face was measured and with a pair's two barriers related by its measured gap, and were 0.45 eV off for electrons and 0.53 for holes (root mean square), with the largest misses on wide gaps. Their differences between two substrates under one metal beat predicting none, though for electrons only narrowly without the gaps of over 5 eV, but those between two metals on one substrate didn't: they were 0.44 eV off against 0.38, though 70% of those measured at 0.2 eV or more had the right sign. The works were compared with those of 62 pairs, mostly from liquid drops on ceramics or glass and then raised by 28% (the median by which the solid metals' calculated surface energies exceed their liquids' measured surface tensions), and were 0.76 J/m² too high on average, most of all on nitrides, SiC and diamond, and their differences were worse than predicting none (1.04 against 0.54 J/m²). The dipole is unchecked. Where two metals' barriers were calculated to differ by 0.65 eV or more, the measured difference was typically a third of that, so a ranking of metals is the calculation's, and may not hold in real contacts. The 25 electron barriers that were calculated at 0.6 eV or less, with 1.5 eV or more for holes, were 0.5 eV too low on average. About a fifth of the library was added after this comparison: most of its magnets, ordered alloys and semimetals, every crystal of over 24 atoms, and those with Pr, Nd or a noble gas. Eleven electron barriers with those metals, seven of them Cr's, were then 0.77 eV off, or 0.43 without Cr on BN, which was 2.2 eV too low. Three more were stopped unfinished.", "properties": {"electron barrier": {"bar": "missed, with an error in a change of substrate of 0.63 eV, against a bar of 0.40 and 1.31 for predicting no change", "least_change_taken_as_resolved": "0.65 eV"}, "hole barrier": {"bar": "missed, with an error in a change of substrate of 0.80 eV, against a bar of 0.40 and 1.71 for predicting no change", "least_change_taken_as_resolved": "0.8 eV"}}, "failed": {"a barrier's change between two metals on one substrate": "an error of 0.44 eV, against a bar of 0.40 and 0.38 for predicting no change", "work of separation": "an error in a change of 1.04 J/m², against a bar of 0.45 and 0.54 for predicting no change"}}, "known_limit": "Against measurements of liquid metals on crystals with a gap, this method's works of separation did worse than predicting no change. They are those of ideal, clean faces, and can be many times the measured ones, above all on diamond, SiC and nitrides.", "warnings": ["Only those faces of Ba₄Ta₂O₉ that have small cells were tried, so it may have one of lower energy.", "Nothing tests how far the two crystals would react in time, or whether this interface could be grown. Other faces, endings or oxygen contents can give very different values."], "caution": "Some of these results are doubtful; see the notes after them.", "substrate": {"formula": "Ba4Ta2O9", "space_group": "P6_3/m", "lattice_lengths_A": [6.069, 6.069, 16.417], "face": "(0001)", "cells_in_the_ending": 2, "outer_planes_before_relaxing": "Ba, O₆ at 1.8 Å, Ba₂ at 2.2 Å, Ta₂ at 2.6 Å", "on_the_relaxed_bare_face": "each element's outermost atom lies at a depth of 0.0 Å for Ba, 1.3 Å for O and 2.3 Å for Ta", "hse06_gap_eV": 5.6, "r2scan_rvv10_gap_without_spin_orbit_coupling_eV": 4.56, "spin_orbit_coupling_included": true, "bare_ionisation_energy_eV": 4.29, "bare_electron_affinity_eV": -1.31}, "film": {"formula": "C", "space_group": "P6_3/mmc", "lattice_lengths_A": [2.456, 2.456, 6.64], "face": "(0001)", "cells_in_the_ending": 1, "outer_planes_before_relaxing": "C₂, C₂ at 3.3 Å", "note": "The lattice lengths are the unstrained crystal's, and the bare levels the strained film's.", "bare_work_function_eV": 4.21}, "fit": "25 cells of C(0001) on 4 of Ba₄Ta₂O₉(0001), with [2-1-10] along [1-210], in 127.6 Å² and 380 atoms; the film is strained by −1.1% and −1.1% in the plane and +0.2% along its normal", "values": {"electron_barrier_eV": 4.75, "hole_barrier_eV": 0.85, "work_of_separation_J_per_m2": 0.23, "shortest_distance_across_A": 3.07, "interface_dipole_eV": 0.77}, "standard_errors": {"electron_barrier_eV": 0.37, "hole_barrier_eV": 0.37, "interface_dipole_eV": 0.37}, "definitions": {"electron_barrier_eV": "The substrate's conduction edge less the Fermi level.", "hole_barrier_eV": "The Fermi level less the substrate's valence edge.", "work_of_separation_J_per_m2": "The energy to part the interface into two relaxed slabs, with the film still strained.", "shortest_distance_across_A": "The shortest distance between an atom of the substrate and one of the film.", "interface_dipole_eV": "How far joining raises the film's levels against the substrate's, from where a common vacuum level puts them.", "standard_errors": "Rough allowances for tied endings, a field in a slab, charge in r²SCAN's bands or a semimetal's gap on the k-mesh. They aren't statistical, and leave out the method's own error."}, "search": ["the learned potential PET-MAD, with D3's dispersion, relaxed 32 placings, and has a work of separation of 0.25 J/m² for this one", "Ba₄Ta₂O₉(0001) is made neutral by a partly filled outer plane, and ends, before relaxing and in 2 cells of its face, in Ba, O₆ at 1.8 Å, Ba₂ at 2.2 Å, Ta₂ at 2.6 Å", "C ends, before relaxing and in one cell of its face, in C₂, C₂ at 3.3 Å"], "other_endings": [], "bonding": "shortest distance across 3.07 Å (C–Ba, the film's atom first); contacts within 1.17 times their covalent radii and 0.7 Å of both atoms' shortest: C–Ba 6.3 per nm² at 3.07–3.30 Å", "structure": {"cell_A": [[6.069, 10.513, 0.0], [-12.139, 0.0, 0.0], [0.0, 0.0, 50.4]], "symbols": "Ba O O O O O O Ba Ba Ta Ta Ba O O O Ba O O O Ta Ta Ba Ba O O O O O O Ba Ba O O O O O O Ba Ba Ta Ta Ba O O O Ba O O O Ta Ta Ba Ba O O O O O O Ba Ba O O O O O O Ba Ba Ta Ta Ba O O O Ba O O O Ta Ta Ba Ba O O O O O O Ba Ba O O O O O O Ba Ba Ta Ta Ba O O O Ba O O O Ta Ta Ba Ba O O O O O O Ba Ba O O O O O O Ba Ba Ta Ta Ba O O O Ba O O O Ta Ta Ba Ba O O O O O O Ba Ba O O O O O O Ba Ba Ta Ta Ba O O O Ba O O O Ta Ta Ba Ba O O O O O O Ba C C C C C C C C C C C C C C C C C C C C C C C C C C C C C C C C C C C C C C C C C C C C C C C C C C C C C C C C C C C C C C C C C C C C C C C C C C C C C C C C C C C C C C C C C C C C C C C C C C C C C C C C C C C C C C C C C C C C C C C C C C C C C C C C C C C C C C C C C C C C C C C C C C C C C C C C C C C C C C C C C C C C C C C C C C C C C C C C C C C C C C C C C C C C C C C C C C C C C C C C", "substrate_atoms": 180, "positions_from_the_learned_potential_A": [[0.04, 10.47, 6.59], [-1.27, 9.13, 8.07], [-4.06, 10.03, 7.9], [-3.46, 7.18, 8.1], [-4.52, 4.03, 8.12], [-1.31, 4.54, 8.15], [-0.36, 1.76, 8.07], [-3.04, 1.91, 8.55], [-6.03, 6.81, 8.42], [-2.98, 8.76, 8.91], [-6.09, 3.47, 8.93], [-6.07, 0.0, 10.5], [-4.47, 8.31, 10.37], [-2.72, 10.29, 10.41], [-1.85, 7.77, 10.4], [-3.03, 5.26, 10.25], [-1.46, 2.93, 10.45], [-5.81, 5.0, 10.41], [-4.89, 2.47, 10.44], [-3.03, 8.76, 11.9], [-6.07, 3.5, 11.9], [-3.03, 1.75, 12.35], [-6.07, 7.01, 12.35], [-3.45, 7.12, 12.74], [-1.4, 9.22, 12.74], [-4.25, 9.94, 12.74], [-0.42, 1.86, 12.74], [-4.44, 3.97, 12.74], [-1.21, 4.69, 12.74], [-6.07, 0.0, 14.52], [-3.03, 5.26, 14.52], [-2.62, 3.39, 16.29], [-4.66, 1.29, 16.29], [-1.82, 0.57, 16.29], [-5.65, 8.65, 16.29], [-1.63, 6.55, 16.29], [-4.85, 5.83, 16.29], [-3.03, 8.76, 16.69], [-6.07, 3.5, 16.69], [-3.03, 1.75, 17.14], [-6.07, 7.01, 17.14], [-6.07, 0.0, 18.62], [-1.58, 2.26, 18.62], [-3.32, 0.23, 18.62], [-4.2, 2.76, 18.62], [-3.03, 5.26, 18.62], [-4.61, 7.52, 18.62], [-0.29, 5.49, 18.62], [-1.17, 8.02, 18.62], [-3.03, 1.75, 20.11], [-6.07, 7.01, 20.11], [-3.03, 8.76, 20.56], [-6.07, 3.5, 20.56], [-4.66, 1.29, 20.95], [-1.82, 0.57, 20.95], [-2.62, 3.39, 20.95], [-1.63, 6.55, 20.95], [-4.85, 5.83, 20.95], [-5.65, 8.65, 20.95], [-6.07, 0.0, 22.73], [-3.03, 5.26, 22.73], [-1.4, 9.22, 24.5], [-4.25, 9.94, 24.5], [-3.45, 7.12, 24.5], [-4.44, 3.97, 24.5], [-1.21, 4.69, 24.5], [-0.42, 1.86, 24.5], [-3.03, 1.75, 24.9], [-6.07, 7.01, 24.9], [-3.04, 8.76, 25.35], [-6.07, 3.5, 25.37], [-6.08, 0.02, 27.01], [-4.51, 8.2, 26.78], [-2.78, 10.26, 26.84], [-1.87, 7.74, 26.81], [-3.04, 5.25, 26.77], [-1.43, 3.04, 26.87], [-5.75, 5.03, 26.82], [-4.9, 2.49, 26.84], [-3.07, 8.73, 28.33], [-6.03, 3.5, 28.35], [-2.99, 1.56, 28.83], [-6.08, 7.2, 28.72], [-3.43, 7.02, 29.13], [-1.51, 9.28, 29.17], [-4.37, 9.8, 29.1], [-0.43, 1.93, 29.17], [-4.32, 3.84, 29.16], [-1.01, 4.8, 29.29], [-2.98, 5.19, 30.65], [-6.03, 10.47, 6.59], [4.8, 9.13, 8.07], [2.01, 10.03, 7.9], [2.61, 7.18, 8.1], [1.55, 4.03, 8.12], [-7.38, 4.54, 8.15], [-6.43, 1.76, 8.07], [-9.11, 1.91, 8.55], [0.04, 6.81, 8.42], [3.09, 8.76, 8.91], [-0.02, 3.47, 8.93], [-0.0, 0.0, 10.5], [1.6, 8.31, 10.37], [3.35, 10.29, 10.41], [4.21, 7.77, 10.4], [-9.1, 5.26, 10.25], [-7.53, 2.93, 10.45], [0.26, 5.0, 10.41], [1.18, 2.47, 10.44], [3.03, 8.76, 11.9], [-0.0, 3.5, 11.9], [-9.1, 1.75, 12.35], [-0.0, 7.01, 12.35], [2.62, 7.12, 12.74], [4.66, 9.22, 12.74], [1.82, 9.94, 12.74], [-6.48, 1.86, 12.74], [1.63, 3.97, 12.74], [-7.28, 4.69, 12.74], [0.0, 0.0, 14.52], [3.03, 5.26, 14.52], [-8.69, 3.39, 16.29], [-10.73, 1.29, 16.29], [-7.89, 0.57, 16.29], [0.42, 8.65, 16.29], [-7.7, 6.55, 16.29], [1.21, 5.83, 16.29], [3.03, 8.76, 16.69], [-0.0, 3.5, 16.69], [-9.1, 1.75, 17.14], [-0.0, 7.01, 17.14], [0.0, 0.0, 18.62], [-7.64, 2.26, 18.62], [-9.39, 0.23, 18.62], [-10.27, 2.76, 18.62], [3.03, 5.26, 18.62], [1.46, 7.52, 18.62], [-6.36, 5.49, 18.62], [-7.24, 8.02, 18.62], [-9.1, 1.75, 20.11], [-0.0, 7.01, 20.11], [3.03, 8.76, 20.56], [-0.0, 3.5, 20.56], [-10.73, 1.29, 20.95], [-7.89, 0.57, 20.95], [-8.69, 3.39, 20.95], [-7.7, 6.55, 20.95], [1.21, 5.83, 20.95], [0.42, 8.65, 20.95], [0.0, 0.0, 22.73], [3.03, 5.26, 22.73], [4.66, 9.22, 24.5], [1.82, 9.94, 24.5], [2.62, 7.12, 24.5], [1.63, 3.97, 24.5], [-7.28, 4.69, 24.5], [-6.48, 1.86, 24.5], [-9.1, 1.75, 24.9], [-0.0, 7.01, 24.9], [3.03, 8.76, 25.35], [0.0, 3.5, 25.37], [0.01, 0.02, 27.01], [1.56, 8.21, 26.78], [3.3, 10.27, 26.82], [4.2, 7.74, 26.81], [-9.1, 5.25, 26.77], [-7.5, 3.04, 26.86], [0.32, 5.03, 26.82], [1.17, 2.5, 26.84], [3.0, 8.75, 28.32], [0.06, 3.51, 28.36], [-9.09, 1.53, 28.92], [-0.01, 7.2, 28.72], [2.64, 7.05, 29.15], [4.57, 9.3, 29.14], [1.71, 9.84, 29.07], [-6.54, 1.93, 29.17], [1.77, 3.86, 29.16], [-7.09, 4.8, 29.27], [-9.04, 5.22, 30.65], [3.07, 6.68, 43.81], [-7.86, 7.39, 43.81], [3.09, 6.7, 40.29], [-7.83, 6.0, 40.29], [3.07, 6.7, 36.82], [-7.86, 7.4, 36.82], [3.07, 6.73, 33.51], [-7.86, 6.02, 33.55], [4.28, 8.79, 43.81], [-6.64, 9.49, 43.81], [4.31, 8.81, 40.29], [-6.62, 8.11, 40.29], [4.29, 8.81, 36.82], [-6.64, 9.51, 36.82], [4.28, 8.83, 33.28], [-6.65, 8.12, 33.33], [-0.57, 0.38, 43.81], [-11.5, 1.08, 43.81], [-0.55, 0.4, 40.29], [-5.4, 10.21, 40.29], [-0.57, 0.39, 36.8], [-11.5, 1.09, 36.81], [-0.57, 0.41, 33.2], [-5.43, 10.22, 33.17], [0.64, 2.48, 43.81], [-10.28, 3.18, 43.81], [0.67, 2.5, 40.29], [-10.26, 1.8, 40.29], [0.65, 2.5, 36.81], [-10.28, 3.2, 36.81], [0.64, 2.51, 33.34], [-10.28, 1.81, 33.26], [1.86, 4.58, 43.81], [-9.07, 5.28, 43.81], [1.88, 4.6, 40.29], [-9.05, 3.9, 40.29], [1.86, 4.6, 36.81], [-9.06, 5.3, 36.81], [1.85, 4.61, 33.54], [-9.07, 3.91, 33.52], [-6.64, 6.68, 43.81], [-5.43, 7.39, 43.81], [-6.62, 6.7, 40.29], [-5.4, 6.0, 40.29], [-6.65, 6.7, 36.82], [-5.43, 7.4, 36.83], [-6.64, 6.72, 33.47], [-5.43, 6.02, 33.52], [-5.43, 8.79, 43.81], [-4.21, 9.49, 43.81], [-5.4, 8.81, 40.29], [-4.19, 8.11, 40.29], [-5.43, 8.8, 36.82], [-4.21, 9.5, 36.82], [-5.43, 8.82, 33.25], [-4.22, 8.12, 33.32], [-10.28, 0.38, 43.81], [-9.07, 1.08, 43.81], [-10.26, 0.4, 40.29], [-2.98, 10.21, 40.29], [-10.28, 0.39, 36.81], [-9.06, 1.09, 36.81], [-10.29, 0.41, 33.16], [-3.0, 10.22, 33.16], [-9.07, 2.48, 43.81], [-7.86, 3.18, 43.81], [-9.05, 2.5, 40.29], [-7.83, 1.8, 40.29], [-9.07, 2.49, 36.8], [-7.86, 3.2, 36.81], [-9.07, 2.52, 33.34], [-7.86, 1.82, 33.26], [-7.86, 4.58, 43.81], [-6.64, 5.28, 43.81], [-7.83, 4.6, 40.29], [-6.62, 3.9, 40.29], [-7.85, 4.6, 36.82], [-6.64, 5.3, 36.83], [-7.86, 4.61, 33.55], [-6.64, 3.92, 33.48], [-4.21, 6.68, 43.81], [-3.0, 7.39, 43.81], [-4.19, 6.7, 40.29], [-2.98, 6.0, 40.29], [-4.22, 6.7, 36.83], [-3.0, 7.4, 36.82], [-4.22, 6.72, 33.49], [-3.0, 6.02, 33.6], [-3.0, 8.79, 43.81], [-1.79, 9.49, 43.81], [-2.98, 8.81, 40.29], [-1.76, 8.11, 40.29], [-3.0, 8.8, 36.82], [-1.79, 9.5, 36.82], [-3.01, 8.82, 33.25], [-1.79, 8.12, 33.32], [-7.86, 0.38, 43.81], [-6.64, 1.08, 43.81], [-7.83, 0.4, 40.29], [-0.55, 10.21, 40.29], [-7.85, 0.39, 36.81], [-6.63, 1.1, 36.81], [-7.86, 0.41, 33.16], [-0.58, 10.22, 33.16], [-6.64, 2.48, 43.81], [-5.43, 3.18, 43.81], [-6.62, 2.5, 40.29], [-5.4, 1.8, 40.29], [-6.64, 2.5, 36.81], [-5.43, 3.2, 36.82], [-6.64, 2.52, 33.34], [-5.44, 1.82, 33.27], [-5.43, 4.58, 43.81], [-4.21, 5.28, 43.81], [-5.4, 4.6, 40.29], [-4.19, 3.9, 40.29], [-5.43, 4.6, 36.82], [-4.21, 5.3, 36.83], [-5.43, 4.62, 33.53], [-4.22, 3.91, 33.53], [-1.79, 6.68, 43.81], [-0.57, 7.39, 43.81], [-1.76, 6.7, 40.29], [-0.55, 6.0, 40.29], [-1.78, 6.71, 36.83], [-0.57, 7.41, 36.83], [-1.79, 6.73, 33.5], [-0.57, 6.02, 33.51], [-0.57, 8.79, 43.81], [0.64, 9.49, 43.81], [-0.55, 8.81, 40.29], [0.67, 8.11, 40.29], [-0.57, 8.81, 36.83], [0.64, 9.51, 36.82], [-0.58, 8.82, 33.25], [0.64, 8.12, 33.34], [-5.43, 0.38, 43.81], [-4.21, 1.08, 43.81], [-5.4, 0.4, 40.29], [1.88, 10.21, 40.29], [-5.42, 0.4, 36.82], [-4.21, 1.1, 36.82], [-5.44, 0.41, 33.19], [1.85, 10.22, 33.22], [-4.21, 2.48, 43.81], [-3.0, 3.18, 43.81], [-4.19, 2.5, 40.29], [-2.98, 1.8, 40.29], [-4.21, 2.5, 36.82], [-2.99, 3.2, 36.82], [-4.22, 2.51, 33.38], [-3.0, 1.81, 33.31], [-3.0, 4.58, 43.81], [-1.79, 5.28, 43.81], [-2.98, 4.6, 40.29], [-1.76, 3.9, 40.29], [-3.0, 4.61, 36.83], [-1.78, 5.31, 36.83], [-3.0, 4.61, 33.62], [-1.78, 3.91, 33.52], [0.64, 6.68, 43.81], [1.86, 7.39, 43.81], [0.67, 6.7, 40.29], [1.88, 6.0, 40.29], [0.64, 6.71, 36.82], [1.86, 7.41, 36.82], [0.63, 6.73, 33.46], [1.84, 6.02, 33.54], [1.86, 8.79, 43.81], [3.07, 9.49, 43.81], [1.88, 8.81, 40.29], [3.09, 8.11, 40.29], [1.86, 8.81, 36.81], [3.08, 9.51, 36.82], [1.85, 8.82, 33.29], [3.07, 8.13, 33.36], [-3.0, 0.38, 43.81], [-1.79, 1.08, 43.81], [-2.98, 0.4, 40.29], [4.31, 10.21, 40.29], [-2.99, 0.4, 36.81], [-1.78, 1.1, 36.81], [-3.01, 0.42, 33.23], [4.28, 10.23, 33.22], [-1.79, 2.48, 43.81], [-0.57, 3.18, 43.81], [-1.76, 2.5, 40.29], [-0.55, 1.8, 40.29], [-1.78, 2.5, 36.81], [-0.57, 3.2, 36.81], [-1.79, 2.51, 33.37], [-0.57, 1.81, 33.29], [-0.57, 4.58, 43.81], [0.64, 5.28, 43.81], [-0.55, 4.6, 40.29], [0.67, 3.9, 40.29], [-0.57, 4.6, 36.82], [0.65, 5.31, 36.82], [-0.57, 4.61, 33.52], [0.64, 3.91, 33.46]], "relaxed_positions_A": [[0.04, 10.47, 6.59], [-1.27, 9.13, 8.07], [-4.06, 10.03, 7.9], [-3.46, 7.18, 8.1], [-4.52, 4.03, 8.12], [-1.31, 4.54, 8.15], [-0.36, 1.76, 8.07], [-3.04, 1.91, 8.55], [-6.03, 6.81, 8.42], [-2.98, 8.76, 8.91], [-6.09, 3.47, 8.93], [-6.07, 0.0, 10.5], [-4.47, 8.31, 10.37], [-2.72, 10.29, 10.41], [-1.85, 7.77, 10.4], [-3.03, 5.26, 10.25], [-1.46, 2.93, 10.45], [-5.81, 5.0, 10.41], [-4.89, 2.47, 10.44], [-3.03, 8.76, 11.9], [-6.07, 3.5, 11.9], [-3.03, 1.75, 12.35], [-6.07, 7.01, 12.35], [-3.45, 7.12, 12.74], [-1.4, 9.22, 12.74], [-4.25, 9.94, 12.74], [-0.42, 1.86, 12.74], [-4.44, 3.97, 12.74], [-1.21, 4.69, 12.74], [-6.07, 0.0, 14.52], [-3.03, 5.26, 14.52], [-2.62, 3.39, 16.29], [-4.66, 1.29, 16.29], [-1.82, 0.57, 16.29], [-5.65, 8.65, 16.29], [-1.63, 6.55, 16.29], [-4.85, 5.83, 16.29], [-3.03, 8.76, 16.69], [-6.07, 3.5, 16.69], [-3.03, 1.75, 17.14], [-6.07, 7.01, 17.14], [-6.07, 0.0, 18.62], [-1.58, 2.26, 18.62], [-3.32, 0.23, 18.62], [-4.2, 2.76, 18.62], [-3.03, 5.26, 18.62], [-4.61, 7.52, 18.62], [-0.29, 5.49, 18.62], [-1.17, 8.02, 18.62], [-3.03, 1.75, 20.11], [-6.07, 7.01, 20.11], [-3.03, 8.76, 20.56], [-6.07, 3.5, 20.56], [-4.66, 1.29, 20.95], [-1.82, 0.57, 20.95], [-2.62, 3.39, 20.95], [-1.63, 6.55, 20.95], [-4.85, 5.83, 20.95], [-5.65, 8.65, 20.95], [-6.07, 0.0, 22.73], [-3.03, 5.26, 22.73], [-1.4, 9.22, 24.5], [-4.25, 9.94, 24.5], [-3.45, 7.12, 24.5], [-4.44, 3.97, 24.5], [-1.21, 4.69, 24.5], [-0.42, 1.86, 24.5], [-3.03, 1.75, 24.9], [-6.07, 7.01, 24.9], [-3.03, 8.76, 25.33], [-6.07, 3.5, 25.35], [-6.06, 0.01, 26.96], [-4.5, 8.21, 26.79], [-2.77, 10.26, 26.83], [-1.86, 7.74, 26.81], [-3.04, 5.26, 26.72], [-1.43, 3.05, 26.88], [-5.74, 5.03, 26.83], [-4.9, 2.48, 26.83], [-3.05, 8.74, 28.32], [-6.01, 3.49, 28.34], [-2.98, 1.54, 28.82], [-6.07, 7.2, 28.7], [-3.42, 7.03, 29.14], [-1.5, 9.29, 29.16], [-4.36, 9.81, 29.09], [-0.43, 1.94, 29.19], [-4.28, 3.84, 29.13], [-0.96, 4.81, 29.32], [-2.96, 5.18, 30.59], [-6.03, 10.47, 6.59], [4.8, 9.13, 8.07], [2.01, 10.03, 7.9], [2.61, 7.18, 8.1], [1.55, 4.03, 8.12], [-7.38, 4.54, 8.15], [-6.43, 1.76, 8.07], [-9.11, 1.91, 8.55], [0.04, 6.81, 8.42], [3.09, 8.76, 8.91], [-0.02, 3.47, 8.93], [-0.0, 0.0, 10.5], [1.6, 8.31, 10.37], [3.35, 10.29, 10.41], [4.21, 7.77, 10.4], [-9.1, 5.26, 10.25], [-7.53, 2.93, 10.45], [0.26, 5.0, 10.41], [1.18, 2.47, 10.44], [3.03, 8.76, 11.9], [0.0, 3.5, 11.9], [-9.1, 1.75, 12.35], [0.0, 7.01, 12.35], [2.62, 7.12, 12.74], [4.66, 9.22, 12.74], [1.82, 9.94, 12.74], [-6.48, 1.86, 12.74], [1.63, 3.97, 12.74], [-7.28, 4.69, 12.74], [0.0, 0.0, 14.52], [3.03, 5.26, 14.52], [-8.69, 3.39, 16.29], [-10.73, 1.29, 16.29], [-7.89, 0.57, 16.29], [0.42, 8.65, 16.29], [-7.7, 6.55, 16.29], [1.21, 5.83, 16.29], [3.03, 8.76, 16.69], [0.0, 3.5, 16.69], [-9.1, 1.75, 17.14], [0.0, 7.01, 17.14], [0.0, 0.0, 18.62], [-7.64, 2.26, 18.62], [-9.39, 0.23, 18.62], [-10.27, 2.76, 18.62], [3.03, 5.26, 18.62], [1.46, 7.52, 18.62], [-6.36, 5.49, 18.62], [-7.24, 8.02, 18.62], [-9.1, 1.75, 20.11], [0.0, 7.01, 20.11], [3.03, 8.76, 20.56], [0.0, 3.5, 20.56], [-10.73, 1.29, 20.95], [-7.89, 0.57, 20.95], [-8.69, 3.39, 20.95], [-7.7, 6.55, 20.95], [1.21, 5.83, 20.95], [0.42, 8.65, 20.95], [0.0, 0.0, 22.73], [3.03, 5.26, 22.73], [4.66, 9.22, 24.5], [1.82, 9.94, 24.5], [2.62, 7.12, 24.5], [1.63, 3.97, 24.5], [-7.28, 4.69, 24.5], [-6.48, 1.86, 24.5], [-9.1, 1.75, 24.9], [0.0, 7.01, 24.9], [3.03, 8.76, 25.33], [0.0, 3.5, 25.35], [0.01, 0.01, 26.96], [1.57, 8.21, 26.79], [3.3, 10.26, 26.83], [4.21, 7.74, 26.81], [-9.11, 5.26, 26.72], [-7.5, 3.05, 26.88], [0.33, 5.03, 26.83], [1.17, 2.48, 26.83], [3.02, 8.74, 28.31], [0.06, 3.49, 28.34], [-9.06, 1.55, 28.82], [0.0, 7.19, 28.7], [2.65, 7.03, 29.14], [4.57, 9.3, 29.15], [1.71, 9.81, 29.09], [-6.51, 1.94, 29.19], [1.79, 3.84, 29.12], [-7.03, 4.81, 29.32], [-9.03, 5.19, 30.59], [3.09, 6.71, 43.63], [-7.83, 7.41, 43.63], [3.12, 6.73, 40.11], [-7.81, 6.03, 40.11], [3.05, 6.69, 36.8], [-7.87, 7.39, 36.78], [3.11, 6.74, 33.5], [-7.82, 6.04, 33.53], [4.3, 8.81, 43.63], [-6.62, 9.51, 43.63], [4.33, 8.83, 40.11], [-6.6, 8.13, 40.11], [4.26, 8.79, 36.75], [-6.66, 9.49, 36.74], [4.32, 8.84, 33.32], [-6.6, 8.14, 33.36], [-0.55, 0.4, 43.63], [-11.48, 1.1, 43.63], [-0.53, 0.42, 40.11], [-5.38, 10.23, 40.11], [-0.59, 0.38, 36.74], [-11.51, 1.08, 36.74], [-0.53, 0.43, 33.27], [-5.39, 10.24, 33.27], [0.66, 2.5, 43.63], [-10.26, 3.2, 43.63], [0.69, 2.52, 40.11], [-10.24, 1.82, 40.11], [0.62, 2.48, 36.77], [-10.3, 3.19, 36.79], [0.68, 2.53, 33.4], [-10.24, 1.83, 33.35], [1.88, 4.6, 43.63], [-9.05, 5.3, 43.63], [1.9, 4.62, 40.11], [-9.02, 3.92, 40.11], [1.84, 4.59, 36.81], [-9.09, 5.29, 36.81], [1.89, 4.64, 33.55], [-9.03, 3.93, 33.54], [-6.62, 6.71, 43.63], [-5.41, 7.41, 43.63], [-6.6, 6.73, 40.11], [-5.38, 6.03, 40.11], [-6.66, 6.69, 36.8], [-5.45, 7.39, 36.79], [-6.6, 6.74, 33.47], [-5.39, 6.04, 33.52], [-5.41, 8.81, 43.63], [-4.19, 9.51, 43.63], [-5.38, 8.83, 40.11], [-4.17, 8.13, 40.11], [-5.45, 8.79, 36.75], [-4.23, 9.49, 36.74], [-5.39, 8.84, 33.32], [-4.17, 8.14, 33.39], [-10.26, 0.4, 43.63], [-9.05, 1.1, 43.63], [-10.24, 0.42, 40.11], [-2.95, 10.23, 40.11], [-10.3, 0.38, 36.74], [-9.09, 1.08, 36.74], [-10.25, 0.43, 33.28], [-2.96, 10.24, 33.28], [-9.05, 2.5, 43.63], [-7.83, 3.2, 43.63], [-9.02, 2.52, 40.11], [-7.81, 1.82, 40.11], [-9.09, 2.49, 36.77], [-7.87, 3.19, 36.79], [-9.03, 2.53, 33.42], [-7.82, 1.83, 33.35], [-7.83, 4.6, 43.63], [-6.62, 5.3, 43.63], [-7.81, 4.62, 40.11], [-6.6, 3.92, 40.11], [-7.87, 4.59, 36.81], [-6.66, 5.29, 36.81], [-7.82, 4.63, 33.55], [-6.6, 3.93, 33.49], [-4.19, 6.71, 43.63], [-2.98, 7.41, 43.63], [-4.17, 6.73, 40.11], [-2.95, 6.03, 40.11], [-4.23, 6.69, 36.8], [-3.02, 7.39, 36.79], [-4.18, 6.74, 33.51], [-2.96, 6.04, 33.59], [-2.98, 8.81, 43.63], [-1.76, 9.51, 43.63], [-2.95, 8.83, 40.11], [-1.74, 8.13, 40.11], [-3.02, 8.79, 36.76], [-1.8, 9.49, 36.74], [-2.96, 8.84, 33.34], [-1.75, 8.14, 33.39], [-7.83, 0.4, 43.63], [-6.62, 1.1, 43.63], [-7.81, 0.42, 40.11], [-0.53, 10.23, 40.11], [-7.88, 0.38, 36.74], [-6.66, 1.09, 36.74], [-7.82, 0.43, 33.28], [-0.53, 10.24, 33.27], [-6.62, 2.5, 43.63], [-5.41, 3.2, 43.63], [-6.6, 2.52, 40.11], [-5.38, 1.82, 40.11], [-6.66, 2.49, 36.77], [-5.44, 3.19, 36.79], [-6.6, 2.53, 33.4], [-5.39, 1.83, 33.34], [-5.41, 4.6, 43.63], [-4.19, 5.3, 43.63], [-5.38, 4.62, 40.11], [-4.17, 3.92, 40.11], [-5.44, 4.59, 36.81], [-4.23, 5.29, 36.82], [-5.39, 4.63, 33.53], [-4.18, 3.93, 33.53], [-1.76, 6.71, 43.63], [-0.55, 7.41, 43.63], [-1.74, 6.73, 40.11], [-0.53, 6.03, 40.11], [-1.8, 6.69, 36.8], [-0.59, 7.39, 36.79], [-1.74, 6.74, 33.51], [-0.53, 6.04, 33.52], [-0.55, 8.81, 43.63], [0.66, 9.51, 43.63], [-0.53, 8.83, 40.11], [0.69, 8.13, 40.11], [-0.59, 8.79, 36.75], [0.63, 9.5, 36.74], [-0.53, 8.84, 33.32], [0.68, 8.14, 33.36], [-5.41, 0.4, 43.63], [-4.19, 1.1, 43.63], [-5.38, 0.42, 40.11], [1.9, 10.23, 40.11], [-5.45, 0.38, 36.74], [-4.23, 1.08, 36.74], [-5.39, 0.43, 33.27], [1.9, 10.25, 33.27], [-4.19, 2.5, 43.63], [-2.98, 3.2, 43.63], [-4.17, 2.52, 40.11], [-2.95, 1.82, 40.11], [-4.23, 2.49, 36.77], [-3.01, 3.19, 36.79], [-4.18, 2.53, 33.41], [-2.96, 1.83, 33.35], [-2.98, 4.6, 43.63], [-1.76, 5.3, 43.63], [-2.95, 4.62, 40.11], [-1.74, 3.92, 40.11], [-3.02, 4.59, 36.82], [-1.81, 5.29, 36.82], [-2.96, 4.63, 33.61], [-1.75, 3.93, 33.54], [0.66, 6.71, 43.63], [1.88, 7.41, 43.63], [0.69, 6.73, 40.11], [1.9, 6.03, 40.11], [0.63, 6.69, 36.8], [1.84, 7.39, 36.78], [0.68, 6.75, 33.47], [1.89, 6.04, 33.53], [1.88, 8.81, 43.63], [3.09, 9.51, 43.63], [1.9, 8.83, 40.11], [3.12, 8.13, 40.11], [1.84, 8.79, 36.75], [3.05, 9.5, 36.74], [1.9, 8.85, 33.32], [3.11, 8.14, 33.38], [-2.98, 0.4, 43.63], [-1.76, 1.1, 43.63], [-2.95, 0.42, 40.11], [4.33, 10.23, 40.11], [-3.02, 0.39, 36.74], [-1.8, 1.08, 36.74], [-2.96, 0.43, 33.28], [4.33, 10.24, 33.27], [-1.76, 2.5, 43.63], [-0.55, 3.2, 43.63], [-1.74, 2.52, 40.11], [-0.53, 1.82, 40.11], [-1.8, 2.48, 36.77], [-0.59, 3.19, 36.79], [-1.75, 2.53, 33.41], [-0.53, 1.83, 33.34], [-0.55, 4.6, 43.63], [0.66, 5.3, 43.63], [-0.53, 4.62, 40.11], [0.69, 3.92, 40.11], [-0.59, 4.59, 36.81], [0.62, 5.29, 36.81], [-0.53, 4.63, 33.53], [0.68, 3.93, 33.5]], "largest_force_eV_per_A": 0.165}, "notes_on_the_results": {"warnings": ["Ba₄Ta₂O₉'s bare levels, and so the dipole, are those of its partly filled plane, and may be far from a real surface's. So may the line-up, where the crystals hardly bond.", "C has few states at its Fermi level, which its faces, strain or doping can therefore move, and it's calculated without spin–orbit coupling. On this k-mesh its slab shows a gap of 0.75 eV, within which that level is unsure, and the standard errors allow half of it."]}, "run_times": ["structure search with the learned potential PET-MAD and D3 (380 atoms): 2,585 s on 16 vCPUs (AMD EPYC).", "r²SCAN+rVV10 potentials and edges of a bulk crystal in our DFT code (30 atoms): 9 s on 16 vCPUs (AMD EPYC).", "HSE06 band edges of a bulk crystal in our DFT code (30 atoms): 21 s on 60 vCPUs (AMD EPYC).", "r²SCAN+rVV10 relaxation of a slab in our DFT code, 3 runs (180 to 380 atoms): 322 to 3,282 s each on 16 vCPUs (Intel Xeon).", "r²SCAN+rVV10 single point of a slab in our DFT code, 3 runs (180 to 380 atoms): 58 to 1,280 s each on 16 vCPUs (Intel Xeon)."]}